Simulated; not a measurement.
{"series": "The (110) films of NiAl (CsCl type)", "what_changes": "the thickness", "about": "These values are gathered from the members' own records, and the series may have further members that aren't given here. A pair of members is compared in the methods that have both. The methods disagree on it if two put it in opposite orders, each by more than any stated margin, and it's otherwise too close to tell if one is within that margin. Signs are counted likewise. A percentage is null where the mean size is within the margin. Agreement between methods doesn't show that they're right.", "quantities": [{"quantity": "the ballistic conductance per area along [001], in 1/(fΩ m²)", "methods_and_checks": ["Plane-wave DFT in VASP, for perfect, free-standing cuts through the crystal, relaxed in r²SCAN in their shortest repeat, and scaled to each other method's lattice. Sizes are nominal. The ballistic conductance counts the open channels at 300 K, and isn't a resistivity. It hasn't been checked against measurements."], "members": [{"member": "0.20 nm, of AlNi", "r²SCAN": 0.838, "PBEsol": 0.913, "RPBE": 0.861}, {"member": "0.40 nm, of Al2Ni2", "r²SCAN": 1.31, "PBEsol": 1.37, "RPBE": 1.23}, {"member": "0.61 nm, of Al3Ni3", "r²SCAN": 1.19, "PBEsol": 1.2, "RPBE": 1.16}, {"member": "0.81 nm, of Al4Ni4", "r²SCAN": 1.0, "PBEsol": 1.02, "RPBE": 0.976}, {"member": "1.21 nm, of Al6Ni6", "r²SCAN": 1.02, "PBEsol": 1.01, "RPBE": 0.981}, {"member": "1.42 nm, of Al7Ni7", "r²SCAN": 0.957, "PBEsol": 0.965, "RPBE": 0.921}, {"member": "1.82 nm, of Al9Ni9", "r²SCAN": 0.982, "PBEsol": 0.989, "RPBE": 0.954}, {"member": "2.23 nm, of Al11Ni11", "r²SCAN": 0.957, "PBEsol": 0.964, "RPBE": 0.925}, {"member": "3.04 nm, of Al15Ni15", "r²SCAN": 0.942, "PBEsol": 0.957, "RPBE": 0.926}, {"member": "4.05 nm, of Al20Ni20", "r²SCAN": 0.92, "PBEsol": 0.93, "RPBE": 0.901}, {"member": "5.06 nm, of Al25Ni25", "r²SCAN": 0.906, "PBEsol": 0.921, "RPBE": 0.881}], "agreement": {"margin": 0.03, "all methods": {"on_each_member's_sign": {"agree": 11, "disagree": 0}, "on_each_pair's_order": {"agree": 40, "disagree": 0, "too_close_to_tell": 15}}, "PBEsol against r²SCAN": {"on_each_member's_sign": {"agree": 11, "disagree": 0}, "on_each_pair's_order": {"agree": 43, "disagree": 0, "too_close_to_tell": 12}, "mean_difference": 0.0197, "mean_absolute_difference_as_percent_of_the_mean_size": 2.2, "mean_absolute_difference_in_changes_between_members_as_percent_of_their_mean_size": 17.7}, "RPBE against r²SCAN": {"on_each_member's_sign": {"agree": 11, "disagree": 0}, "on_each_pair's_order": {"agree": 41, "disagree": 0, "too_close_to_tell": 14}, "mean_difference": -0.0278, "mean_absolute_difference_as_percent_of_the_mean_size": 3.2, "mean_absolute_difference_in_changes_between_members_as_percent_of_their_mean_size": 17.2}}}, {"quantity": "the ballistic conductance per area along [1-10], in 1/(fΩ m²)", "methods_and_checks": ["Plane-wave DFT in VASP, for perfect, free-standing cuts through the crystal, relaxed in r²SCAN in their shortest repeat, and scaled to each other method's lattice. Sizes are nominal. The ballistic conductance counts the open channels at 300 K, and isn't a resistivity. It hasn't been checked against measurements."], "members": [{"member": "0.20 nm, of AlNi", "r²SCAN": 1.59, "PBEsol": 1.64, "RPBE": 1.6}, {"member": "0.40 nm, of Al2Ni2", "r²SCAN": 1.4, "PBEsol": 1.4, "RPBE": 1.34}, {"member": "0.61 nm, of Al3Ni3", "r²SCAN": 0.852, "PBEsol": 0.882, "RPBE": 0.88}, {"member": "0.81 nm, of Al4Ni4", "r²SCAN": 1.04, "PBEsol": 1.08, "RPBE": 1.07}, {"member": "1.21 nm, of Al6Ni6", "r²SCAN": 0.879, "PBEsol": 0.892, "RPBE": 0.875}, {"member": "1.42 nm, of Al7Ni7", "r²SCAN": 0.901, "PBEsol": 0.936, "RPBE": 0.931}, {"member": "1.82 nm, of Al9Ni9", "r²SCAN": 0.883, "PBEsol": 0.897, "RPBE": 0.88}, {"member": "2.23 nm, of Al11Ni11", "r²SCAN": 0.905, "PBEsol": 0.928, "RPBE": 0.907}, {"member": "3.04 nm, of Al15Ni15", "r²SCAN": 0.894, "PBEsol": 0.908, "RPBE": 0.885}, {"member": "4.05 nm, of Al20Ni20", "r²SCAN": 0.881, "PBEsol": 0.898, "RPBE": 0.883}, {"member": "5.06 nm, of Al25Ni25", "r²SCAN": 0.883, "PBEsol": 0.901, "RPBE": 0.857}], "agreement": {"margin": 0.03, "all methods": {"on_each_member's_sign": {"agree": 11, "disagree": 0}, "on_each_pair's_order": {"agree": 28, "disagree": 0, "too_close_to_tell": 27}}, "PBEsol against r²SCAN": {"on_each_member's_sign": {"agree": 11, "disagree": 0}, "on_each_pair's_order": {"agree": 29, "disagree": 0, "too_close_to_tell": 26}, "mean_difference": 0.0231, "mean_absolute_difference_as_percent_of_the_mean_size": 2.3, "mean_absolute_difference_in_changes_between_members_as_percent_of_their_mean_size": 7.3}, "RPBE against r²SCAN": {"on_each_member's_sign": {"agree": 11, "disagree": 0}, "on_each_pair's_order": {"agree": 28, "disagree": 0, "too_close_to_tell": 27}, "mean_difference": 0.0, "mean_absolute_difference_as_percent_of_the_mean_size": 1.8, "mean_absolute_difference_in_changes_between_members_as_percent_of_their_mean_size": 13.0}}}, {"quantity": "the excess energy over the bulk and any surplus element, for the nominal surface, as a mean of both faces, in J/m²", "methods_and_checks": ["Plane-wave DFT in VASP, for perfect, free-standing cuts through the crystal, relaxed in r²SCAN in their shortest repeat, and scaled to each other method's lattice. Sizes are nominal. The ballistic conductance counts the open channels at 300 K, and isn't a resistivity. It hasn't been checked against measurements."], "members": [{"member": "0.20 nm, of AlNi", "r²SCAN": 1.85, "PBEsol": 1.88, "RPBE": 1.47}, {"member": "0.40 nm, of Al2Ni2", "r²SCAN": 1.85, "PBEsol": 1.87, "RPBE": 1.49}, {"member": "0.61 nm, of Al3Ni3", "r²SCAN": 1.79, "PBEsol": 1.81, "RPBE": 1.44}, {"member": "0.81 nm, of Al4Ni4", "r²SCAN": 1.78, "PBEsol": 1.81, "RPBE": 1.43}, {"member": "1.21 nm, of Al6Ni6", "r²SCAN": 1.78, "PBEsol": 1.81, "RPBE": 1.44}, {"member": "1.42 nm, of Al7Ni7", "r²SCAN": 1.79, "PBEsol": 1.82, "RPBE": 1.44}, {"member": "1.82 nm, of Al9Ni9", "r²SCAN": 1.79, "PBEsol": 1.81, "RPBE": 1.44}, {"member": "2.23 nm, of Al11Ni11", "r²SCAN": 1.78, "PBEsol": 1.81, "RPBE": 1.44}, {"member": "3.04 nm, of Al15Ni15", "r²SCAN": 1.78, "PBEsol": 1.81, "RPBE": 1.44}, {"member": "4.05 nm, of Al20Ni20", "r²SCAN": 1.78, "PBEsol": 1.81, "RPBE": 1.44}, {"member": "5.06 nm, of Al25Ni25", "r²SCAN": 1.78, "PBEsol": 1.81, "RPBE": 1.44}], "agreement": {"margin": 0.03, "all methods": {"on_each_member's_sign": {"agree": 11, "disagree": 0}, "on_each_pair's_order": {"agree": 10, "disagree": 0, "too_close_to_tell": 45}}, "PBEsol against r²SCAN": {"on_each_member's_sign": {"agree": 11, "disagree": 0}, "on_each_pair's_order": {"agree": 18, "disagree": 0, "too_close_to_tell": 37}, "mean_difference": 0.0273, "mean_absolute_difference_as_percent_of_the_mean_size": 1.5, "mean_absolute_difference_in_changes_between_members_as_percent_of_their_mean_size": null}, "RPBE against r²SCAN": {"on_each_member's_sign": {"agree": 11, "disagree": 0}, "on_each_pair's_order": {"agree": 10, "disagree": 0, "too_close_to_tell": 45}, "mean_difference": -0.349, "mean_absolute_difference_as_percent_of_the_mean_size": 19.4, "mean_absolute_difference_in_changes_between_members_as_percent_of_their_mean_size": null}}}]}